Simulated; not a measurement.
{"material": "amorphous Si₈₇Al₁₃ oxynitride with 19% N", "family": "silicate, aluminate and oxynitride glasses", "design": {"Al": 13, "Mg": 0, "Sr": 0, "La": 0, "Y": 0, "Sc": 0, "Ta": 0, "Ti": 0, "nitrogen": 19}, "nominal_atomic_percent": {"Si": 31.44, "Al": 4.7, "O": 51.73, "N": 12.13}, "method": "One small cell of this glass, which a learned potential quenched from the melt. r²SCAN in the DFT code relaxed the atoms without spin, in a cell whose volume the potential had set, and HSE06 was run on the result. A gap lies between a cell's highest filled and lowest empty levels at Γ, so tail and defect states count. The formation energy is from the elements' crystals and O₂ and N₂ molecules, with no correction. The quench is many orders of magnitude faster than any real melt's, and the glass has no hydrogen or pores, so a deposited film may be denser or lighter. This composition may crystallise, unmix or lose nitrogen when it is really melted.", "check_against_measurements": "None of these values has been checked against measurements.", "atoms_in_the_cell": {"Al": 4, "N": 10, "O": 43, "Si": 26}, "shows_crystalline_order": false, "formation_energy_ev_per_atom": -2.478, "r2scan_gap_ev": 3.864, "hse06_gap_ev": 4.852, "relaxation": {"converged": true, "steps": 6, "energy_change_ev": -0.112, "largest_force_left_ev_per_angstrom": 0.056}, "structure_from_the_learned_potential": {"cubic_cell_side_angstrom": 10.385, "positions_angstrom": {"Al": [[8.007, 3.86, 6.047], [5.175, 3.838, 5.844], [8.611, 4.236, 0.834], [2.773, 6.874, 8.863]], "N": [[0.588, 9.605, 1.015], [8.081, 2.169, 6.645], [2.554, 8.991, 2.985], [6.968, 4.038, 1.569], [9.088, 5.259, 5.703], [3.705, 4.653, 6.328], [1.341, 5.268, 6.199], [5.517, 9.676, 3.046], [9.0, 5.913, 0.279], [3.076, 7.306, 7.056]], "O": [[2.001, 0.278, 9.066], [4.032, 1.027, 2.196], [8.026, 3.754, 4.102], [5.056, 8.506, 5.471], [8.492, 0.128, 10.367], [4.32, 7.243, 9.73], [2.977, 6.592, 4.398], [8.672, 6.031, 2.95], [2.152, 2.778, 7.701], [1.757, 8.108, 9.509], [5.549, 4.078, 4.143], [6.555, 1.876, 3.18], [1.133, 1.974, 2.662], [0.005, 1.457, 7.812], [0.777, 7.349, 2.839], [6.216, 9.155, 10.108], [6.574, 6.588, 1.274], [1.941, 4.12, 1.516], [6.202, 1.069, 0.741], [2.121, 2.887, 5.035], [9.309, 10.094, 6.179], [7.72, 8.668, 4.577], [10.079, 7.646, 5.725], [6.471, 0.178, 5.74], [7.962, 6.42, 8.208], [5.694, 6.96, 7.395], [9.77, 3.117, 1.173], [5.361, 2.3, 6.603], [3.002, 6.518, 1.753], [10.151, 9.516, 3.771], [10.377, 6.309, 8.094], [10.198, 1.904, 5.08], [4.534, 9.259, 8.13], [2.452, 5.386, 9.689], [9.374, 8.299, 9.463], [0.169, 4.164, 3.662], [8.621, 8.346, 1.573], [6.198, 5.034, 9.435], [6.577, 4.629, 6.795], [3.599, 9.509, 0.497], [4.472, 4.677, 0.954], [1.292, 2.317, 10.17], [6.672, 0.798, 8.451]], "Si": [[9.291, 8.924, 5.054], [6.666, 3.496, 3.159], [2.845, 6.069, 5.944], [2.935, 5.175, 0.813], [2.252, 3.789, 6.411], [9.231, 6.711, 9.167], [1.884, 9.512, 10.196], [3.868, 9.785, 2.336], [0.958, 2.864, 1.267], [0.812, 9.006, 2.647], [4.72, 8.767, 9.691], [6.212, 9.361, 4.685], [9.207, 4.964, 4.049], [10.3, 6.166, 6.455], [6.529, 5.76, 8.016], [1.355, 1.732, 8.668], [2.407, 7.218, 3.051], [9.373, 9.219, 0.403], [9.512, 1.293, 6.439], [8.194, 6.782, 1.554], [5.702, 0.883, 2.274], [5.977, 5.141, 0.692], [6.601, 1.332, 6.88], [6.929, 0.244, 9.937], [4.58, 8.064, 6.969], [0.819, 2.705, 4.091]]}}, "structure_relaxed_by_dft": {"cubic_cell_side_angstrom": 10.385, "positions_angstrom": {"Al": [[8.002, 3.86, 6.054], [5.172, 3.859, 5.869], [8.602, 4.224, 0.862], [2.797, 6.853, 8.846]], "N": [[0.602, 9.563, 1.013], [8.09, 2.164, 6.633], [2.563, 8.987, 2.976], [6.947, 4.055, 1.575], [9.097, 5.24, 5.707], [3.698, 4.66, 6.349], [1.344, 5.29, 6.18], [5.51, 9.737, 3.076], [8.968, 5.894, 0.267], [3.077, 7.321, 7.039]], "O": [[1.981, 0.262, 9.06], [4.039, 1.03, 2.111], [8.015, 3.744, 4.109], [5.069, 8.496, 5.462], [8.505, 0.1, 10.349], [4.346, 7.223, 9.727], [3.006, 6.573, 4.379], [8.678, 5.999, 2.929], [2.13, 2.778, 7.688], [1.783, 8.088, 9.495], [5.539, 4.14, 4.167], [6.466, 1.918, 3.225], [1.141, 1.985, 2.652], [10.384, 1.445, 7.821], [0.791, 7.345, 2.886], [6.193, 9.181, 10.145], [6.555, 6.612, 1.297], [1.914, 4.144, 1.508], [6.28, 1.118, 0.762], [2.129, 2.913, 5.016], [9.314, 10.093, 6.187], [7.737, 8.661, 4.584], [10.085, 7.644, 5.734], [6.491, 0.165, 5.753], [7.946, 6.465, 8.195], [5.667, 6.954, 7.4], [9.75, 3.081, 1.164], [5.369, 2.297, 6.579], [2.965, 6.542, 1.715], [10.16, 9.517, 3.776], [10.366, 6.248, 8.105], [10.216, 1.896, 5.077], [4.555, 9.252, 8.131], [2.472, 5.366, 9.665], [9.4, 8.272, 9.457], [0.158, 4.151, 3.651], [8.629, 8.327, 1.567], [6.193, 5.065, 9.452], [6.586, 4.622, 6.829], [3.583, 9.478, 0.479], [4.46, 4.684, 0.983], [1.287, 2.321, 10.164], [6.676, 0.798, 8.457]], "Si": [[9.305, 8.924, 5.069], [6.637, 3.535, 3.176], [2.848, 6.079, 5.937], [2.925, 5.186, 0.798], [2.251, 3.794, 6.406], [9.218, 6.692, 9.158], [1.906, 9.482, 10.188], [3.878, 9.805, 2.361], [0.954, 2.872, 1.259], [0.819, 8.991, 2.656], [4.714, 8.753, 9.687], [6.227, 9.356, 4.696], [9.196, 4.945, 4.051], [10.297, 6.157, 6.46], [6.52, 5.778, 8.023], [1.357, 1.727, 8.663], [2.418, 7.211, 3.049], [9.384, 9.194, 0.391], [9.53, 1.293, 6.434], [8.18, 6.766, 1.547], [5.699, 0.92, 2.262], [5.955, 5.172, 0.698], [6.608, 1.337, 6.881], [6.933, 0.243, 9.945], [4.577, 8.072, 6.962], [0.827, 2.707, 4.089]]}}, "run_times": ["a learned potential's quench at 7 K/ps in LAMMPS, 4 melts to a run, 4 runs (399 to 401 atoms): 3,647 to 5,802 s each on 4 vCPUs (AMD EPYC, Intel Xeon).", "a learned potential's quench of 6 small cells in LAMMPS (80 atoms): 298 s on 4 vCPUs (AMD EPYC).", "r²SCAN relaxation, 6 runs (80 to 83 atoms): 13 to 71 s each on 16 vCPUs (AMD EPYC, Intel Xeon).", "r²SCAN single point, 6 runs (80 to 83 atoms): 10 to 18 s each on 16 vCPUs (AMD EPYC, Intel Xeon).", "HSE06 single point, 6 runs (80 to 83 atoms): 11 to 20 s each on 16 vCPUs (AMD EPYC)."]}